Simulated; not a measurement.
{"series": "Adsorption of CHx on hydroxylated anatase TiO₂(001), with 4.7 terminal OH per nm²", "what_changes": "the number of H", "about": "These values are gathered from the members' own records, and the series may have further members that aren't given here. A pair of members is compared in the methods that have both. The methods disagree on it if two put it in opposite orders, each by more than any stated margin, and it's otherwise too close to tell if one is within that margin. Signs are counted likewise. A percentage is null where the mean size is within the margin. Agreement between methods doesn't show that they're right.", "quantities": [{"quantity": "adsorption energy, in eV", "methods_and_checks": ["Plane-wave PAW DFT, with one adsorbate in a periodic slab's cell. A learned potential proposed the poses, r²SCAN+rVV10 relaxed the best, and the other functionals took its lowest structure, which they relaxed again on metals and left as it was elsewhere, so another form may be lower in them. Each value is for the lowest structure found in which the adsorbate stays whole, counted from the clean slab and the free adsorbate, and is negative for binding. A member that reacted in every start, or in effect in its lowest structure, is missing. Reactions weren't searched for and no barrier was calculated, so a member with no remark on a lower product may be only metastable too. Members can also differ in their cell, as each one's coverage shows, and unlike surfaces in their slab's thickness and in how fully they're ended."], "members": [{"member": "CH2", "note": "0.8 per nm²; C bonded to the surface's Ti at 2.07 Å; the search also met a lower product of a reaction, at -3.57 eV in r²SCAN+rVV10; its class is unchecked against measurements", "r²SCAN+rVV10": -2.36, "rev-vdW-DF2": -2.6, "RPBE-D3": -2.41, "HSE06-D3": -2.61, "ωB97M-V": -2.66}, {"member": "CH3", "note": "0.8 per nm²; C bonded to the surface's O at 1.44 Å; this state may have a partly filled band, so its energy may depend more than usual on the coverage; its class is unchecked against measurements; its own record has a doubt", "r²SCAN+rVV10": -1.28, "rev-vdW-DF2": -1.49, "RPBE-D3": -1.32, "HSE06-D3": -1.2}, {"member": "CH4", "note": "0.8 per nm²; no bond to the surface; its class is unchecked against measurements", "r²SCAN+rVV10": -0.19, "rev-vdW-DF2": -0.15, "RPBE-D3": -0.21, "HSE06-D3": -0.21, "ωB97M-V": -0.18}], "agreement": {"margin": 0.05, "all methods": {"on_each_member's_sign": {"agree": 3, "disagree": 0}, "on_each_pair's_order": {"agree": 3, "disagree": 0}}, "rev-vdW-DF2 against r²SCAN+rVV10": {"on_each_member's_sign": {"agree": 3, "disagree": 0}, "on_each_pair's_order": {"agree": 3, "disagree": 0}, "mean_difference": -0.137, "mean_absolute_difference_as_percent_of_the_mean_size": 12.8, "mean_absolute_difference_in_changes_between_members_as_percent_of_their_mean_size": 12.9}, "RPBE-D3 against r²SCAN+rVV10": {"on_each_member's_sign": {"agree": 3, "disagree": 0}, "on_each_pair's_order": {"agree": 3, "disagree": 0}, "mean_difference": -0.0367, "mean_absolute_difference_as_percent_of_the_mean_size": 2.9, "mean_absolute_difference_in_changes_between_members_as_percent_of_their_mean_size": 1.4}, "HSE06-D3 against r²SCAN+rVV10": {"on_each_member's_sign": {"agree": 3, "disagree": 0}, "on_each_pair's_order": {"agree": 3, "disagree": 0}, "mean_difference": -0.0633, "mean_absolute_difference_as_percent_of_the_mean_size": 9.1, "mean_absolute_difference_in_changes_between_members_as_percent_of_their_mean_size": 15.2}, "ωB97M-V against r²SCAN+rVV10": {"on_each_member's_sign": {"agree": 2, "disagree": 0}, "on_each_pair's_order": {"agree": 1, "disagree": 0}, "mean_difference": -0.145, "mean_absolute_difference_as_percent_of_the_mean_size": 12.2, "mean_absolute_difference_in_changes_between_members_as_percent_of_their_mean_size": 14.3}}}]}